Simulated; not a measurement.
{"property": "segregation of a dopant, solute or vacancy to a planar fault", "host": "Ru", "host_structure": "hcp", "fault": "coherent twin boundary on (1 0 -1 2)", "guest": "Sn on a site of Ru", "series": ["Guests on sites of Ru at the coherent twin boundary on (1 0 -1 2) in hcp Ru"], "definition": "A segregation energy is that of the cell with the guest at a site, less that with it at the reference, 8.2 Å from the fault's middle. A negative one means that the fault binds the guest. The crystal is mirrored across the boundary.", "method": "r²SCAN, with plane waves and PAW, in a fixed periodic cell of 264 sites, in which the faults lie 17 Å apart and the guest 10.3 Å from its images. The learned potential PET-MAD, which knows no charge, relaxed 15 starts, with the guest or its neighbours pushed off each site. r²SCAN relaxed every atom, from each ideal site, keeping each start's symmetry. The plane waves faded out smoothly about a cutoff of 450 eV, with Gaussian smearing of 0.2 eV, and energies are taken to zero width. It was relaxed on 3×3×1 k-points, and its energy is on 6×6×2. The DFT code's search for lower electronic states ran on each final structure, on the coarser mesh, and included magnetic ones. PBEsol and RPBE repeated the main sites as single points on r²SCAN's structures, at 360 and 360 eV. The structures were scaled by 0.996 for PBEsol and 1.011 for RPBE, which brings the pure host to that functional's own volume. There is no spin–orbit coupling, and no vibration or temperature. Neighbours are listed out to 3.22 Å, or to 1.22 times the nearest one's distance if that is more.", "known_errors": "These segregation energies haven't been checked against measurements. Wider or longer cells, or denser k-meshes, moved the energies of ten substitutional solutes in nonmagnetic elemental metals by 0.005 eV (5%) on average, and at most by 0.02. Larger cells weren't tried in compounds. A search with three times the starts and no symmetry changed one of 13 cases drawn at random, none of them an interstitial, by over 0.01 eV. That was Ni in TiN, by 0.06, which can leave its site in several directions. A metal's expansion is an estimate, corrected by the finer mesh's stress and a guessed stiffness, and can differ by 0.05 Å from its relaxed structure's.", "doubts": ["Some of these results are doubtful; see the notes after them."], "segregation_energy_on_the_tighter_site_in_the_fault's_middle_plane_eV": {"r2SCAN": -0.069, "PBEsol": -0.074, "RPBE": -0.053}, "agreement": "The methods agree on the sign. They span 0.021, or 32% of their mean size.", "lowest_site_near_the_fault": {"height_ang": 0.0, "segregation_energy_eV": {"r2SCAN": -0.476, "PBEsol": -0.513, "RPBE": -0.476}}, "sites": [{"height_ang": 0.0, "segregation_energy_eV": {"r2SCAN": -0.069, "PBEsol": -0.074, "RPBE": -0.053}, "r2SCAN": {"without_the_guest": {"neighbours_ang": "4 Ru at 2.530, 1 Ru at 2.589, 4 Ru at 2.641, 2 Ru at 2.704", "bader_charge_e": -0.01}, "neighbours_ang": "4 Ru at 2.604, 4 Ru at 2.677, 1 Ru at 2.726, 2 Ru at 2.804", "move_off_the_site_ang": 0.04, "bader_charge_e": 0.62, "segregation_on_the_coarser_mesh_eV": -0.07}}, {"height_ang": 0.0, "segregation_energy_eV": {"r2SCAN": -0.476, "PBEsol": -0.513, "RPBE": -0.476}, "r2SCAN": {"without_the_guest": {"neighbours_ang": "1 Ru at 2.589, 4 Ru at 2.669, 2 Ru at 2.704, 4 Ru at 2.928, 2 Ru at 2.934", "bader_charge_e": 0.01}, "neighbours_ang": "1 Ru at 2.646, 2 Ru at 2.738, 4 Ru at 2.776, 6 Ru at 2.996", "move_off_the_site_ang": 0.03, "bader_charge_e": 0.6, "segregation_on_the_coarser_mesh_eV": -0.464}}, {"height_ang": -1.31, "segregation_energy_eV": {"r2SCAN": -0.291}, "r2SCAN": {"without_the_guest": {"neighbours_ang": "1 Ru at 2.619, 2 Ru at 2.641, 2 Ru at 2.647, 2 Ru at 2.669, 2 Ru at 2.704, 2 Ru at 2.715, 1 Ru at 2.802", "bader_charge_e": -0.01}, "neighbours_ang": "2 Ru at 2.676, 3 Ru at 2.729, 4 Ru at 2.773, 2 Ru at 2.807, 1 Ru at 2.940", "move_off_the_site_ang": 0.09, "bader_charge_e": 0.61, "segregation_on_the_coarser_mesh_eV": -0.296}}, {"height_ang": -7.66, "segregation_energy_eV": {"r2SCAN": 0.033}, "r2SCAN": {"without_the_guest": {"neighbours_ang": "3 Ru at 2.635, 2 Ru at 2.644, 1 Ru at 2.652, 4 Ru at 2.704, 2 Ru at 2.709", "bader_charge_e": 0.0}, "neighbours_ang": "3 Ru at 2.713, 2 Ru at 2.725, 1 Ru at 2.733, 6 Ru at 2.766", "move_off_the_site_ang": 0.0, "bader_charge_e": 0.63, "segregation_on_the_coarser_mesh_eV": 0.03}}, {"height_ang": -8.18, "role": "the reference", "stands_at_eV": 0.0, "r2SCAN": {"without_the_guest": {"neighbours_ang": "4 Ru at 2.637, 2 Ru at 2.654, 2 Ru at 2.697, 2 Ru at 2.704, 2 Ru at 2.709", "bader_charge_e": 0.0}, "neighbours_ang": "2 Ru at 2.716, 2 Ru at 2.722, 2 Ru at 2.728, 2 Ru at 2.761, 4 Ru at 2.768", "move_off_the_site_ang": 0.0, "bader_charge_e": 0.63}}], "relaxation_volume_at_the_reference_from_the_cell's_pressure_r2SCAN_ang3": 5.8, "clean_fault_r2SCAN": {"energy_mJ_per_m2": 981, "expansion_along_the_normal_ang": 0.09, "volume_for_each_site_ang3": 13.57}, "perfect_crystal_r2SCAN": {"space_group": "P6_3/mmc (194)", "unstrained_cell_to_which_the_indices_refer": {"a_ang": 2.704, "b_ang": 2.704, "c_ang": 4.263, "alpha": 90.0, "beta": 90.0, "gamma": 120.0}, "bulk_modulus_at_fixed_shape_and_sites_GPa": 338}, "structures_r2SCAN": {"about": "The atoms are those nearest the guest, in Å from it, with z along the fault's normal.", "cell_ang": [[8.113, -6.333, 0.0], [8.113, 6.333, 0.0], [0.0, 0.0, 34.85]], "at_a_height_of_0.0_ang": ["Sn 0.000 0.000 0.000", "Ru -1.392 -0.937 -1.991", "Ru -1.392 -0.937 1.991", "Ru 1.392 -0.937 -1.991", "Ru 1.392 -0.937 1.991", "Ru -1.384 1.855 -1.344", "Ru -1.384 1.855 1.344", "Ru 1.384 1.855 -1.344", "Ru 1.384 1.855 1.344", "Ru 0.000 -2.726 0.000", "Ru 2.804 -0.033 0.000", "Ru -2.804 -0.033 0.000", "Ru 0.000 0.823 -3.441", "Ru 0.000 0.823 3.441", "Ru 0.000 3.720 0.000", "Ru 2.683 -2.625 0.000", "Ru -2.683 -2.625 0.000", "Ru 0.000 -2.912 -2.911", "Ru 0.000 -2.912 2.911", "Ru -2.701 0.838 -3.462", "Ru -2.701 0.838 3.462", "Ru 2.701 0.838 -3.462", "Ru 2.701 0.838 3.462", "Ru 0.000 3.415 -2.929", "Ru 0.000 3.415 2.929", "Ru -2.715 3.719 0.000", "Ru 2.715 3.719 0.000", "Ru 4.064 -0.927 -1.971", "Ru 4.064 -0.927 1.971", "Ru -4.064 -0.927 -1.971"], "at_the_reference": ["Sn 0.000 0.000 0.000", "Ru 0.000 2.658 0.549", "Ru 0.000 -0.299 -2.702", "Ru -1.383 0.893 2.168", "Ru 1.383 0.893 2.168", "Ru 1.381 -2.075 -1.109", "Ru -1.381 -2.075 -1.109", "Ru 1.374 -1.782 1.600", "Ru -1.374 -1.782 1.600", "Ru 2.767 0.007 -0.005", "Ru -2.767 0.007 -0.005", "Ru -1.390 1.764 -1.620", "Ru 1.390 1.764 -1.620", "Ru 0.000 -0.864 3.657", "Ru -2.702 2.590 0.526", "Ru 2.702 2.590 0.526", "Ru 2.704 -0.285 -2.631", "Ru -2.704 -0.285 -2.631", "Ru 0.000 -3.750 0.518", "Ru 0.000 2.869 3.159", "Ru 0.000 -2.870 -3.167", "Ru 2.705 -0.864 3.667", "Ru -2.705 -0.864 3.667", "Ru -1.352 4.323 -1.063", "Ru 1.352 4.323 -1.063", "Ru 2.705 -3.754 0.519", "Ru -2.705 -3.754 0.519", "Ru -4.060 0.862 2.113", "Ru 4.060 0.862 2.113", "Ru 4.060 -2.023 -1.076"]}, "notes_on_the_results": {"doubts": ["The two farthest sites differ by 0.033 eV, or 7% of the largest energy near the fault, so the reference is that uncertain."]}, "run_times": ["r²SCAN relaxation of the perfect crystal, in the DFT code (2 atoms): 19 s on 8 vCPUs (AMD EPYC).", "a search of a boundary's structures on the learned potential PET-MAD (44 atoms): 78 s on 16 vCPUs (AMD EPYC).", "r²SCAN relaxation of a fault, with single points of it and of the perfect crystal, in the DFT code (44 atoms): 1,285 s on 16 vCPUs (AMD EPYC).", "a search of a guest's sites and forms on the learned potential PET-MAD (264 atoms): 102 s on 16 vCPUs (AMD EPYC).", "r²SCAN runs of the wide cell without a guest, in the DFT code, 2 runs (264 atoms): 274 to 813 s each on 16 vCPUs (AMD EPYC).", "r²SCAN relaxation and single point of a guest at one site, in the DFT code, 5 runs (264 atoms): 170 to 208 s each on one H200.", "PBEsol search for the perfect crystal's volume, in the DFT code (2 atoms): 7 s on 8 vCPUs (AMD EPYC).", "PBEsol single points on r²SCAN's structures, in the DFT code, 3 runs (264 atoms): 1,284 to 2,173 s each on 32 vCPUs (AMD EPYC).", "RPBE search for the perfect crystal's volume, in the DFT code (2 atoms): 9 s on 8 vCPUs (AMD EPYC).", "RPBE single points on r²SCAN's structures, in the DFT code, 3 runs (264 atoms): 1,488 to 2,217 s each on 32 vCPUs (AMD EPYC, Intel Xeon)."]}